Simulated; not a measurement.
{"material": "Fd-3m YRh₂(111) on P4₁2₁2 TeO₂(100)", "family": "metals on semiconductors and insulators", "design": {"substrate": "TeO2", "film": "YRh2", "fit": 1}, "method": "One abrupt interface between two stoichiometric slabs in vacuum, at 0 K, with the film strained to the substrate. Indices are on the axes of each space group's standard setting. Each crystal was relaxed beforehand in r²SCAN+rVV10 in VASP. The learned potential PET-MAD ranked its faces and endings, and with D3 chose the arrangement, and but for magnetic metals and some other magnets set the film's thinning and inner displacements and each slab's far face, which DFT holds as they are. r²SCAN+rVV10 in our DFT code (PAW, 480 eV, dipole correction) relaxed up to 6 Å on each side of the interface, and the same atoms of each slab alone, for up to three pairs of endings. The values are those of the pair with the highest work of separation less the cost of its two cuts, which is the potential's less what the bare slabs gain in DFT. Band edges are those of the unstrained bulk crystals in HSE06, plus any spin–orbit shift from r²SCAN in VASP, lined up by the atoms' potentials in each slab's middle, and followed to the interface along any field there.", "check_against_measurements": {"summary": "The barriers were compared with published measurements on 249 pairs, whatever face was measured and with a pair's two barriers related by its measured gap, and were 0.45 eV off for electrons and 0.53 for holes (root mean square), with the largest misses on wide gaps. Their differences between two substrates under one metal beat predicting none, though for electrons only narrowly without the gaps of over 5 eV, but those between two metals on one substrate didn't: they were 0.44 eV off against 0.38, though 70% of those measured at 0.2 eV or more had the right sign. The works were compared with those of 62 pairs, mostly from liquid drops on ceramics or glass and then raised by 28% (the median by which the solid metals' calculated surface energies exceed their liquids' measured surface tensions), and were 0.76 J/m² too high on average, most of all on nitrides, SiC and diamond, and their differences were worse than predicting none (1.04 against 0.54 J/m²). The dipole is unchecked. Where two metals' barriers were calculated to differ by 0.65 eV or more, the measured difference was typically a third of that, so a ranking of metals is the calculation's, and may not hold in real contacts. The 25 electron barriers that were calculated at 0.6 eV or less, with 1.5 eV or more for holes, were 0.5 eV too low on average. About a fifth of the library was added after this comparison: most of its magnets, ordered alloys and semimetals, every crystal of over 24 atoms, and those with Pr, Nd or a noble gas. Eleven electron barriers with those metals, seven of them Cr's, were then 0.77 eV off, or 0.43 without Cr on BN, which was 2.2 eV too low. Three more were stopped unfinished.", "properties": {"electron barrier": {"bar": "missed, with an error in a change of substrate of 0.63 eV, against a bar of 0.40 and 1.31 for predicting no change", "least_change_taken_as_resolved": "0.65 eV"}, "hole barrier": {"bar": "missed, with an error in a change of substrate of 0.80 eV, against a bar of 0.40 and 1.71 for predicting no change", "least_change_taken_as_resolved": "0.8 eV"}}, "failed": {"a barrier's change between two metals on one substrate": "an error of 0.44 eV, against a bar of 0.40 and 0.38 for predicting no change", "work of separation": "an error in a change of 1.04 J/m², against a bar of 0.45 and 0.54 for predicting no change"}}, "known_limit": "Against measurements of liquid metals on crystals with a gap, this method's works of separation did worse than predicting no change. They are those of ideal, clean faces, and can be many times the measured ones, above all on diamond, SiC and nitrides.", "warnings": ["Nothing tests how far the two crystals would react in time, or whether this interface could be grown. Other faces, endings or oxygen contents can give very different values."], "caution": "Some of these results are doubtful; see the notes after them.", "substrate": {"formula": "TeO2", "space_group": "P4_12_12", "lattice_lengths_A": [4.776, 4.776, 7.6], "face": "(100)", "cells_in_the_ending": 1, "outer_planes_before_relaxing": "Te, O at 0.5 Å, O₂ at 1.1 Å, O at 1.6 Å (the cut goes through a plane of Te₂, and leaves it partly filled, with Te)", "on_the_relaxed_bare_face": "each element's outermost atom lies at a depth of 0.0 Å for Te and 0.2 Å for O", "hse06_gap_eV": 4.13, "r2scan_rvv10_gap_without_spin_orbit_coupling_eV": 3.46, "spin_orbit_coupling_included": true, "bare_ionisation_energy_eV": 6.53, "bare_electron_affinity_eV": 2.41}, "film": {"formula": "YRh2", "space_group": "Fd-3m", "lattice_lengths_A": [7.482, 7.482, 7.482], "face": "(111)", "cells_in_the_ending": 1, "outer_planes_before_relaxing": "Y, Rh₃ at 1.6 Å", "on_the_relaxed_bare_face": "each element's outermost atom lies at a depth of 0.0 Å for Y and 1.4 Å for Rh", "note": "The lattice lengths are the unstrained crystal's, and the bare levels the strained film's.", "bare_work_function_eV": 2.45}, "fit": "3 cells of YRh₂(111) on 2 of TeO₂(100), with [11-2] along [011], in 72.6 Å² and 150 atoms; the film is strained by +4.2% and −4.2% in the plane and +0.4% along its normal", "values": {"electron_barrier_eV": 2.08, "hole_barrier_eV": 2.05, "work_of_separation_J_per_m2": 3.95, "shortest_distance_across_A": 2.09, "interface_dipole_eV": -2.03}, "standard_errors": {}, "definitions": {"electron_barrier_eV": "The substrate's conduction edge less the Fermi level.", "hole_barrier_eV": "The Fermi level less the substrate's valence edge.", "work_of_separation_J_per_m2": "The energy to part the interface into two relaxed slabs, with the film still strained.", "shortest_distance_across_A": "The shortest distance between an atom of the substrate and one of the film.", "interface_dipole_eV": "How far joining raises the film's levels against the substrate's, from where a common vacuum level puts them."}, "search": ["the learned potential PET-MAD, with D3's dispersion, relaxed 48 placings of 3 pairs of endings, and has a work of separation of 3.98 J/m² for this one", "TeO₂ ends, before relaxing and in one cell of its face, in Te, O at 0.5 Å, O₂ at 1.1 Å, O at 1.6 Å (the cut goes through a plane of Te₂, and leaves it partly filled, with Te)", "YRh₂ ends, before relaxing and in one cell of its face, in Y, Rh₃ at 1.6 Å"], "other_endings": ["in the same DFT with YRh₂ ending in Rh, Y at 0.5 Å, Rh₃ at 2.2 Å, which ranks 0.20 J/m² behind: electron barrier 1.84 eV, hole barrier 2.29 eV, dipole −0.87 eV and work of separation 3.75 J/m², with a bare work function of 3.38 eV for YRh₂ and Rh–O nearest across (its joined cell's furthest atom, of Te, moved 2.96 Å; less sure, for a rearranged joined cell and the start of a reaction or of mixing)"], "bonding": "shortest distance across 2.09 Å (Y–O, the film's atom first); contacts within 1.17 times their covalent radii and 0.7 Å of both atoms' shortest: Y–O 16.5 per nm² at 2.09–2.80 Å, Rh–Te 8.3 per nm² at 2.52–2.58 Å", "structure": {"cell_A": [[4.776, 7.6, 0.0], [-4.776, 7.6, 0.0], [0.0, 0.0, 46.08]], "symbols": "Te O O O O Te Te O O O O Te Te O O O O Te Te O O O O Te Te O O O O Te Te O O O O Te Te O O O O Te Te O O O O Te Te O O O O Te Te O O O O Te Te O O O O Te Te O O O O Te Te O O O O Te Te O O O O Te Te O O O O Te Te O O O O Te Rh Y Rh Rh Rh Y Rh Y Rh Rh Rh Y Rh Y Rh Rh Rh Y Rh Y Rh Rh Rh Y Rh Y Rh Rh Rh Y Rh Y Rh Rh Rh Y Rh Y Rh Rh Rh Y Rh Y Rh Rh Rh Y Rh Y Rh Rh Rh Y", "substrate_atoms": 96, "positions_from_the_learned_potential_A": [[-0.1, 7.51, 6.97], [3.18, 6.4, 7.14], [1.65, 4.14, 7.94], [-0.72, 9.11, 7.71], [0.88, 6.99, 8.53], [2.24, 5.55, 8.93], [-2.3, 9.63, 9.18], [-1.15, 11.01, 9.76], [0.72, 5.25, 10.36], [-1.66, 8.18, 10.27], [1.24, 2.41, 10.82], [0.12, 3.82, 11.43], [-0.13, 7.61, 11.59], [3.52, 6.19, 12.14], [1.73, 4.29, 12.69], [-0.66, 9.01, 12.77], [1.16, 7.11, 13.27], [2.28, 5.7, 13.81], [-2.28, 9.5, 14.03], [-1.16, 10.91, 14.58], [0.66, 5.21, 15.08], [-1.73, 8.09, 15.15], [1.23, 2.39, 15.65], [0.11, 3.8, 16.2], [-0.11, 7.6, 16.42], [3.54, 6.19, 16.97], [1.73, 4.29, 17.47], [-0.66, 9.01, 17.54], [1.16, 7.11, 18.04], [2.28, 5.7, 18.59], [-2.28, 9.5, 18.81], [-1.16, 10.91, 19.35], [0.66, 5.21, 19.85], [-1.73, 8.09, 19.93], [1.26, 2.4, 20.44], [0.1, 3.79, 21.02], [-0.16, 7.57, 21.24], [3.39, 6.29, 21.67], [1.58, 4.22, 22.44], [-0.63, 8.93, 22.45], [1.02, 6.87, 23.21], [2.46, 5.59, 23.47], [-2.44, 9.28, 23.63], [-1.53, 10.67, 24.54], [1.45, 5.34, 25.25], [-1.85, 7.77, 24.75], [1.01, 1.9, 25.15], [-1.17, 4.04, 26.38], [4.68, 7.51, 6.97], [-1.59, 6.4, 7.14], [1.65, 11.74, 7.94], [-0.72, 1.51, 7.71], [-3.89, 6.99, 8.53], [-2.53, 5.55, 8.93], [2.48, 9.63, 9.18], [-1.15, 3.41, 9.76], [0.72, 12.85, 10.36], [3.12, 8.18, 10.27], [1.24, 10.01, 10.82], [0.12, 11.42, 11.43], [4.64, 7.61, 11.59], [-1.26, 6.19, 12.14], [1.73, 11.89, 12.69], [-0.66, 1.41, 12.77], [-3.62, 7.11, 13.27], [-2.5, 5.7, 13.81], [2.5, 9.5, 14.03], [-1.16, 3.31, 14.58], [0.66, 12.81, 15.08], [3.04, 8.09, 15.15], [1.23, 9.99, 15.65], [0.11, 11.4, 16.2], [4.67, 7.6, 16.42], [-1.23, 6.19, 16.97], [1.73, 11.89, 17.47], [-0.66, 1.41, 17.54], [-3.62, 7.11, 18.04], [-2.5, 5.7, 18.59], [2.5, 9.5, 18.81], [-1.16, 3.31, 19.35], [0.66, 12.81, 19.85], [3.04, 8.09, 19.93], [1.21, 9.98, 20.46], [0.08, 11.4, 20.99], [4.64, 7.65, 21.21], [-1.32, 6.17, 21.68], [1.47, 11.84, 22.44], [-0.62, 1.48, 22.3], [-3.71, 7.07, 22.93], [-2.55, 5.63, 23.49], [2.31, 9.16, 23.77], [-1.64, 3.11, 24.47], [0.94, 13.17, 25.01], [3.31, 7.75, 24.63], [1.08, 9.0, 25.26], [0.32, 11.38, 26.38], [-1.0, 9.03, 39.11], [0.54, 6.49, 38.66], [0.53, 14.09, 37.05], [-1.85, 7.74, 37.05], [-1.87, 5.23, 37.06], [0.53, 6.49, 35.41], [-2.7, 6.49, 34.87], [-1.15, 9.03, 34.38], [-1.15, 6.5, 32.71], [1.24, 7.76, 32.71], [-3.54, 7.76, 32.71], [-1.18, 8.96, 31.15], [0.47, 6.54, 30.6], [-2.89, 6.4, 29.75], [1.94, 6.41, 28.47], [-0.41, 5.18, 28.62], [-0.51, 7.69, 28.51], [-4.43, 7.55, 25.76], [-1.0, 3.96, 39.11], [0.54, 1.42, 38.66], [0.53, 9.03, 37.05], [2.93, 10.28, 37.05], [2.91, 7.76, 37.06], [0.53, 1.43, 35.41], [2.08, 9.03, 34.87], [-1.15, 3.96, 34.38], [3.63, 9.03, 32.71], [1.24, 2.69, 32.71], [1.24, 10.29, 32.71], [-1.18, 3.92, 31.12], [0.39, 1.44, 30.57], [1.91, 9.04, 29.66], [-2.83, 8.93, 28.5], [4.25, 7.67, 28.6], [-0.33, 2.56, 28.31], [0.15, 7.14, 25.52], [3.78, 6.49, 39.11], [0.54, 11.56, 38.66], [0.53, 3.96, 37.05], [2.93, 5.21, 37.05], [-1.87, 10.3, 37.06], [0.53, 11.56, 35.41], [2.08, 3.96, 34.87], [3.63, 6.49, 34.38], [-1.15, 11.56, 32.71], [1.24, 12.83, 32.71], [1.24, 5.23, 32.71], [3.58, 6.52, 31.15], [0.36, 11.56, 30.51], [1.95, 3.92, 29.9], [1.95, 11.51, 28.29], [-0.59, 10.16, 28.47], [-0.57, 12.82, 28.3], [1.92, 3.52, 26.32]], "relaxed_positions_A": [[-0.1, 7.51, 6.97], [3.18, 6.4, 7.14], [1.65, 4.14, 7.94], [-0.72, 9.11, 7.71], [0.88, 6.99, 8.53], [2.24, 5.55, 8.93], [-2.3, 9.63, 9.18], [-1.15, 11.01, 9.76], [0.72, 5.25, 10.36], [-1.66, 8.18, 10.27], [1.24, 2.41, 10.82], [0.12, 3.82, 11.43], [-0.13, 7.61, 11.59], [3.52, 6.19, 12.14], [1.73, 4.29, 12.69], [-0.66, 9.01, 12.77], [1.16, 7.11, 13.27], [2.28, 5.7, 13.81], [-2.28, 9.5, 14.03], [-1.16, 10.91, 14.58], [0.66, 5.21, 15.08], [-1.73, 8.09, 15.15], [1.23, 2.39, 15.65], [0.11, 3.8, 16.2], [-0.11, 7.6, 16.42], [3.54, 6.19, 16.97], [1.73, 4.29, 17.47], [-0.66, 9.01, 17.54], [1.16, 7.11, 18.04], [2.28, 5.7, 18.59], [-2.28, 9.5, 18.81], [-1.16, 10.91, 19.35], [0.66, 5.21, 19.85], [-1.73, 8.09, 19.93], [1.25, 2.41, 20.42], [0.1, 3.79, 21.0], [-0.18, 7.57, 21.21], [3.37, 6.29, 21.68], [1.59, 4.22, 22.41], [-0.62, 8.95, 22.42], [1.02, 6.86, 23.2], [2.44, 5.58, 23.44], [-2.42, 9.27, 23.57], [-1.54, 10.67, 24.48], [1.42, 5.3, 25.24], [-1.81, 7.79, 24.69], [1.02, 1.87, 25.09], [-1.18, 4.07, 26.44], [4.68, 7.51, 6.97], [-1.59, 6.4, 7.14], [1.65, 11.74, 7.94], [-0.72, 1.51, 7.71], [-3.89, 6.99, 8.53], [-2.53, 5.55, 8.93], [2.48, 9.63, 9.18], [-1.15, 3.41, 9.76], [0.72, 12.85, 10.36], [3.12, 8.18, 10.27], [1.24, 10.01, 10.82], [0.12, 11.42, 11.43], [4.64, 7.61, 11.59], [-1.26, 6.19, 12.14], [1.73, 11.89, 12.69], [-0.66, 1.41, 12.77], [-3.62, 7.11, 13.27], [-2.5, 5.7, 13.81], [2.5, 9.5, 14.03], [-1.16, 3.31, 14.58], [0.66, 12.81, 15.08], [3.04, 8.09, 15.15], [1.23, 9.99, 15.65], [0.11, 11.4, 16.2], [4.67, 7.6, 16.42], [-1.23, 6.19, 16.97], [1.73, 11.89, 17.47], [-0.66, 1.41, 17.54], [-3.62, 7.11, 18.04], [-2.5, 5.7, 18.59], [2.5, 9.5, 18.81], [-1.16, 3.31, 19.35], [0.66, 12.81, 19.85], [3.04, 8.09, 19.93], [1.21, 9.98, 20.44], [0.08, 11.39, 20.97], [4.62, 7.63, 21.21], [-1.35, 6.2, 21.68], [1.49, 11.83, 22.41], [-0.62, 1.47, 22.31], [-3.75, 7.02, 22.98], [-2.54, 5.6, 23.47], [2.33, 9.21, 23.74], [-1.6, 3.12, 24.46], [0.99, 13.12, 25.03], [3.26, 7.77, 24.63], [1.05, 9.06, 25.2], [0.34, 11.3, 26.41], [-1.0, 8.98, 39.12], [0.54, 6.44, 38.67], [0.53, 14.05, 37.06], [-1.85, 7.7, 37.06], [-1.87, 5.19, 37.07], [0.53, 6.45, 35.42], [-2.7, 6.45, 34.88], [-1.15, 8.98, 34.39], [-1.15, 6.45, 32.72], [1.24, 7.72, 32.72], [-3.54, 7.71, 32.72], [-1.16, 8.91, 31.15], [0.49, 6.51, 30.63], [-2.87, 6.32, 29.72], [1.97, 6.35, 28.52], [-0.36, 5.09, 28.66], [-0.47, 7.61, 28.52], [-4.43, 7.51, 25.64], [-1.0, 3.91, 39.12], [0.54, 1.38, 38.67], [0.53, 8.98, 37.06], [2.93, 10.23, 37.06], [2.91, 7.72, 37.07], [0.53, 1.38, 35.42], [2.08, 8.98, 34.88], [-1.15, 3.92, 34.39], [3.63, 8.98, 32.72], [1.24, 2.65, 32.72], [1.24, 10.25, 32.72], [-1.16, 3.87, 31.11], [0.41, 1.37, 30.58], [1.94, 8.99, 29.63], [-2.79, 8.87, 28.51], [4.3, 7.61, 28.59], [-0.26, 2.51, 28.26], [0.19, 7.17, 25.44], [3.78, 6.45, 39.12], [0.54, 11.51, 38.67], [0.53, 3.91, 37.06], [2.93, 5.16, 37.06], [-1.87, 10.25, 37.07], [0.53, 11.52, 35.42], [2.08, 3.91, 34.88], [3.63, 6.45, 34.39], [-1.15, 11.52, 32.72], [1.24, 12.78, 32.72], [1.24, 5.18, 32.72], [3.59, 6.48, 31.15], [0.35, 11.5, 30.56], [1.98, 3.86, 29.9], [1.94, 11.44, 28.35], [-0.58, 10.1, 28.45], [-0.54, 12.74, 28.31], [1.93, 3.47, 26.24]], "largest_force_eV_per_A": 0.058}, "notes_on_the_results": {"warnings": ["TeO₂'s bare levels, and so the dipole, are those of its partly filled plane, and may be far from a real surface's. So may the line-up, where the crystals hardly bond.", "The joined cell has rearranged, moving an atom of Te in TeO₂ by 1.5 Å and an atom of Y in YRh₂ by 2.9 Å, and another search could end elsewhere.", "The crystals have begun to react or mix, and the values include that. These atoms have lost at least half of their shortest bonds to their own crystal, and are bonded to the other: 4 O of TeO₂ (from Te to Y), 2 Te of TeO₂ (from O to Rh) and 1 Y of YRh₂ (from Rh to O)."]}, "run_times": ["structure search with the learned potential PET-MAD and D3 (150 atoms): 646 s on 16 vCPUs (AMD EPYC).", "r²SCAN+rVV10 potentials and edges of a bulk crystal in our DFT code (12 atoms): 5 s on 16 vCPUs (AMD EPYC).", "HSE06 band edges of a bulk crystal in our DFT code (12 atoms): 10 s on 16 vCPUs (AMD EPYC).", "r²SCAN+rVV10 relaxation of a slab in our DFT code, 3 runs (96 to 150 atoms): 82 to 736 s each on 16 vCPUs (AMD EPYC, Intel Xeon).", "r²SCAN+rVV10 single point of a slab in our DFT code, 3 runs (96 to 150 atoms): 133 to 649 s each on 16 vCPUs (Intel Xeon).", "r²SCAN+rVV10 relaxation of a slab in our DFT code, 2 runs (54 atoms): 266 to 268 s each on 16 vCPUs (Intel Xeon).", "r²SCAN+rVV10 single point of a slab in our DFT code, 2 runs (54 atoms): 249 to 307 s each on 16 vCPUs (Intel Xeon)."]}